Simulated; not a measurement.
{"material": "R3m NiS(11-20) on Cmcm SnSe(010)", "family": "metals on semiconductors and insulators", "design": {"substrate": "SnSe Cmcm", "film": "NiS", "fit": 1}, "method": "One abrupt interface between two stoichiometric slabs in vacuum, at 0 K, with the film strained to the substrate. Indices are on the axes of each space group's standard setting. Each crystal was relaxed beforehand in r²SCAN+rVV10 in VASP. The learned potential PET-MAD ranked its faces and endings, and with D3 chose the arrangement, and but for magnetic metals and some other magnets set the film's thinning and inner displacements and each slab's far face, which DFT holds as they are. r²SCAN+rVV10 in our DFT code (PAW, 480 eV, dipole correction) relaxed up to 6 Å on each side of the interface, and the same atoms of each slab alone, for up to three pairs of endings. The values are those of the pair with the highest work of separation less the cost of its two cuts, which is the potential's less what the bare slabs gain in DFT. Band edges are those of the unstrained bulk crystals in HSE06, plus any spin–orbit shift from r²SCAN in VASP, lined up by the atoms' potentials in each slab's middle, and followed to the interface along any field there.", "check_against_measurements": {"summary": "The barriers were compared with published measurements on 249 pairs, whatever face was measured and with a pair's two barriers related by its measured gap, and were 0.45 eV off for electrons and 0.53 for holes (root mean square), with the largest misses on wide gaps. Their differences between two substrates under one metal beat predicting none, though for electrons only narrowly without the gaps of over 5 eV, but those between two metals on one substrate didn't: they were 0.44 eV off against 0.38, though 70% of those measured at 0.2 eV or more had the right sign. The works were compared with those of 62 pairs, mostly from liquid drops on ceramics or glass and then raised by 28% (the median by which the solid metals' calculated surface energies exceed their liquids' measured surface tensions), and were 0.76 J/m² too high on average, most of all on nitrides, SiC and diamond, and their differences were worse than predicting none (1.04 against 0.54 J/m²). The dipole is unchecked. Where two metals' barriers were calculated to differ by 0.65 eV or more, the measured difference was typically a third of that, so a ranking of metals is the calculation's, and may not hold in real contacts. The 25 electron barriers that were calculated at 0.6 eV or less, with 1.5 eV or more for holes, were 0.5 eV too low on average. About a fifth of the library was added after this comparison: most of its magnets, ordered alloys and semimetals, every crystal of over 24 atoms, and those with Pr, Nd or a noble gas. Eleven electron barriers with those metals, seven of them Cr's, were then 0.77 eV off, or 0.43 without Cr on BN, which was 2.2 eV too low. Three more were stopped unfinished.", "properties": {"electron barrier": {"bar": "missed, with an error in a change of substrate of 0.63 eV, against a bar of 0.40 and 1.31 for predicting no change", "least_change_taken_as_resolved": "0.65 eV"}, "hole barrier": {"bar": "missed, with an error in a change of substrate of 0.80 eV, against a bar of 0.40 and 1.71 for predicting no change", "least_change_taken_as_resolved": "0.8 eV"}}, "failed": {"a barrier's change between two metals on one substrate": "an error of 0.44 eV, against a bar of 0.40 and 0.38 for predicting no change", "work of separation": "an error in a change of 1.04 J/m², against a bar of 0.45 and 0.54 for predicting no change"}}, "known_limit": "Against measurements of liquid metals on crystals with a gap, this method's works of separation did worse than predicting no change. They are those of ideal, clean faces, and can be many times the measured ones, above all on diamond, SiC and nitrides. Our DFT code often warns that a k-mesh, which is shifted off Γ, lacks the crystal's symmetry. For 107 bulk crystals with that warning, the HSE06 gaps were within 0.1 eV of VASP's. Its effect on the slabs is untested.", "warnings": ["Nothing tests how far the two crystals would react in time, or whether this interface could be grown. Other faces, endings or oxygen contents can give very different values."], "caution": "Some of these results are doubtful; see the notes after them.", "substrate": {"formula": "SnSe", "space_group": "Cmcm", "lattice_lengths_A": [4.255, 11.738, 4.228], "face": "(010)", "cells_in_the_ending": 1, "outer_planes_before_relaxing": "SnSe, SnSe at 2.8 Å", "on_the_relaxed_bare_face": "each element's outermost atom lies at a depth of 0.0 Å for Sn and 0.2 Å for Se", "hse06_gap_eV": 0.49, "r2scan_rvv10_gap_without_spin_orbit_coupling_eV": 0.32, "spin_orbit_coupling_included": true, "bare_ionisation_energy_eV": 4.44, "bare_electron_affinity_eV": 3.95}, "film": {"formula": "NiS", "space_group": "R3m", "lattice_lengths_A": [9.471, 9.471, 3.118], "face": "(11-20)", "cells_in_the_ending": 1, "outer_planes_before_relaxing": "S, Ni at 0.3 Å, NiS at 1.6 Å, Ni at 2.8 Å", "on_the_relaxed_bare_face": "each element's outermost atom lies at a depth of 0.0 Å for S and 0.6 Å for Ni", "note": "The lattice lengths are the unstrained crystal's, and the bare levels the strained film's.", "bare_work_function_eV": 5.42}, "fit": "3 cells of NiS(11-20) on 3 of SnSe(010), with [1-102] along [101], in 54.0 Å² and 102 atoms; the film is strained by +4.8% and +0.7% in the plane and −1.7% along its normal", "values": {"electron_barrier_eV": 0.55, "hole_barrier_eV": -0.07, "work_of_separation_J_per_m2": 0.54, "shortest_distance_across_A": 2.81, "interface_dipole_eV": 0.92}, "standard_errors": {"electron_barrier_eV": 0.2, "hole_barrier_eV": 0.2, "interface_dipole_eV": 0.2}, "definitions": {"electron_barrier_eV": "The substrate's conduction edge less the Fermi level.", "hole_barrier_eV": "The Fermi level less the substrate's valence edge.", "work_of_separation_J_per_m2": "The energy to part the interface into two relaxed slabs, with the film still strained.", "shortest_distance_across_A": "The shortest distance between an atom of the substrate and one of the film.", "interface_dipole_eV": "How far joining raises the film's levels against the substrate's, from where a common vacuum level puts them.", "standard_errors": "Rough allowances for tied endings, a field in a slab, charge in r²SCAN's bands or a semimetal's gap on the k-mesh. They aren't statistical, and leave out the method's own error."}, "search": ["the learned potential PET-MAD, with D3's dispersion, relaxed 30 placings of 3 pairs of endings, and has a work of separation of 0.56 J/m² for this one", "SnSe ends, before relaxing and in one cell of its face, in SnSe, SnSe at 2.8 Å", "NiS ends, before relaxing and in one cell of its face, in S, Ni at 0.3 Å, NiS at 1.6 Å, Ni at 2.8 Å"], "other_endings": ["in the same DFT with NiS ending in Ni, S at 0.3 Å, S at 1.9 Å, Ni at 2.2 Å, which ranks 0.48 J/m² behind: electron barrier 0.62 eV, hole barrier −0.13 eV, dipole +1.11 eV and work of separation 0.52 J/m², with a bare work function of 5.68 eV for NiS and Ni–Sn nearest across (its joined cell's furthest atom, of Ni, moved 1.03 Å; less sure, for charge in r²SCAN's own bands, a negative barrier and a rearranged bare slab)", "in the same DFT with NiS ending in NiS, Ni at 1.2 Å, S at 1.6 Å, which ranks 0.59 J/m² behind: electron barrier 0.52 eV, hole barrier −0.04 eV, dipole +1.01 eV and work of separation 0.17 J/m², with a bare work function of 5.49 eV for NiS and Ni–Se nearest across (its joined cell's furthest atom, of Se, moved 0.62 Å; less sure, for charge in r²SCAN's own bands, a negative barrier and a rearranged bare slab)"], "bonding": "shortest distance across 2.81 Å (Ni–Sn, the film's atom first); contacts within 1.17 times their covalent radii and 0.7 Å of both atoms' shortest: Ni–Sn 1.9 per nm² at 2.81 Å", "structure": {"cell_A": [[4.228, 4.255, 0.0], [-8.457, 4.255, 0.0], [0.0, 0.0, 50.4]], "symbols": "Sn Se Se Sn Sn Se Se Sn Sn Se Se Sn Sn Se Se Sn Sn Se Se Sn Sn Se Se Sn Sn Se Se Sn Sn Se Se Sn Sn Se Se Sn Sn Se Se Sn Sn Se Se Sn Sn Se Se Sn S Ni Ni S Ni S S Ni Ni S Ni S S Ni Ni S Ni S S Ni Ni S Ni S S Ni Ni S Ni S S Ni Ni S Ni S S Ni Ni S Ni S S Ni Ni S Ni S S Ni Ni S Ni S", "substrate_atoms": 48, "positions_from_the_learned_potential_A": [[-3.31, 4.09, 7.4], [-1.04, 6.31, 7.65], [-3.16, 4.18, 10.1], [-1.21, 6.19, 10.35], [-3.17, 6.38, 13.34], [-1.06, 4.26, 13.58], [-3.17, 6.38, 16.04], [-1.06, 4.26, 16.29], [-3.17, 4.26, 19.21], [-1.06, 6.38, 19.45], [-3.17, 4.26, 21.91], [-1.06, 6.38, 22.16], [-3.12, 6.79, 25.07], [-5.21, 4.32, 25.38], [-3.12, 6.47, 27.75], [-1.08, 4.58, 28.01], [-7.54, 4.09, 7.4], [-5.26, 6.31, 7.65], [-7.38, 4.18, 10.1], [-5.44, 6.19, 10.35], [1.06, 2.13, 13.34], [-5.29, 4.26, 13.58], [1.06, 2.13, 16.04], [-5.29, 4.26, 16.29], [-7.4, 4.26, 19.21], [-5.29, 6.38, 19.45], [-7.4, 4.26, 21.91], [-5.29, 6.38, 22.16], [1.01, 2.37, 25.09], [3.42, 4.52, 25.47], [1.27, 2.35, 27.78], [-5.29, 4.56, 28.15], [0.92, 4.09, 7.4], [-1.04, 2.06, 7.65], [1.07, 4.18, 10.1], [-1.21, 1.94, 10.35], [-3.17, 2.13, 13.34], [3.17, 4.26, 13.58], [-3.17, 2.13, 16.04], [3.17, 4.26, 16.29], [1.06, 4.26, 19.21], [-1.06, 2.13, 19.45], [1.06, 4.26, 21.91], [-1.06, 2.13, 22.16], [-3.15, 2.44, 25.18], [-1.03, 4.29, 25.25], [-3.15, 2.19, 27.92], [3.02, 4.47, 28.24], [-0.16, 2.58, 43.0], [-0.76, 0.46, 42.41], [1.15, 1.64, 41.36], [-5.43, 6.96, 41.82], [-1.29, 1.99, 40.29], [0.45, 3.09, 39.89], [-4.83, 7.13, 38.37], [1.34, 3.66, 38.03], [3.37, 4.59, 36.81], [-0.37, 4.53, 36.81], [1.34, 3.66, 35.58], [-4.95, 7.24, 35.22], [0.39, 3.12, 33.74], [-1.33, 2.01, 33.29], [1.08, 1.67, 32.25], [-5.5, 7.02, 31.74], [-0.85, 0.52, 31.02], [-0.21, 2.72, 30.67], [-1.57, 5.42, 43.0], [-2.17, 3.29, 42.41], [-0.25, 4.48, 41.36], [1.62, 5.54, 41.82], [-2.7, 4.83, 40.29], [-0.96, 5.92, 39.89], [-2.01, 1.46, 38.37], [-4.3, 2.24, 38.03], [-2.27, 3.17, 36.81], [-6.01, 3.11, 36.81], [-4.3, 2.24, 35.58], [-2.12, 1.56, 35.22], [-1.02, 5.97, 33.74], [-2.78, 4.92, 33.32], [-0.32, 4.52, 32.27], [1.55, 5.59, 31.76], [-2.26, 3.36, 31.18], [-1.6, 5.51, 30.67], [-7.2, 4.0, 43.0], [-3.57, 6.13, 42.41], [-5.89, 3.06, 41.36], [-4.02, 4.12, 41.82], [-4.11, 7.67, 40.29], [-6.6, 4.51, 39.89], [-3.42, 4.29, 38.37], [-5.71, 5.08, 38.03], [-3.68, 6.01, 36.81], [1.04, 1.69, 36.81], [-5.71, 5.08, 35.58], [-3.53, 4.4, 35.23], [-6.67, 4.55, 33.75], [-4.22, 7.8, 33.29], [-5.96, 3.12, 32.28], [-4.1, 4.2, 31.79], [-3.64, 6.21, 31.16], [-7.21, 4.12, 30.67]], "relaxed_positions_A": [[-3.31, 4.09, 7.4], [-1.04, 6.31, 7.65], [-3.16, 4.18, 10.1], [-1.21, 6.19, 10.35], [-3.17, 6.38, 13.34], [-1.06, 4.26, 13.58], [-3.17, 6.38, 16.04], [-1.06, 4.26, 16.29], [-3.17, 4.26, 19.21], [-1.06, 6.38, 19.45], [-3.17, 4.26, 21.91], [-1.06, 6.38, 22.16], [-3.15, 6.75, 25.08], [-5.2, 4.34, 25.35], [-3.1, 6.53, 27.78], [-1.1, 4.53, 27.97], [-7.54, 4.09, 7.4], [-5.26, 6.31, 7.65], [-7.38, 4.18, 10.1], [-5.44, 6.19, 10.35], [1.06, 2.13, 13.34], [-5.29, 4.26, 13.58], [1.06, 2.13, 16.04], [-5.29, 4.26, 16.29], [-7.4, 4.26, 19.21], [-5.29, 6.38, 19.45], [-7.4, 4.26, 21.91], [-5.29, 6.38, 22.16], [1.01, 2.35, 25.07], [3.34, 4.47, 25.48], [1.21, 2.31, 27.77], [-5.39, 4.45, 28.13], [0.92, 4.09, 7.4], [-1.04, 2.06, 7.65], [1.07, 4.18, 10.1], [-1.21, 1.94, 10.35], [-3.17, 2.13, 13.34], [3.17, 4.26, 13.58], [-3.17, 2.13, 16.04], [3.17, 4.26, 16.29], [1.06, 4.26, 19.21], [-1.06, 2.13, 19.45], [1.06, 4.26, 21.91], [-1.06, 2.13, 22.16], [-3.19, 2.39, 25.18], [-1.0, 4.34, 25.22], [-3.12, 2.23, 27.93], [3.0, 4.44, 28.23], [-0.18, 2.55, 43.02], [-0.78, 0.43, 42.43], [1.13, 1.61, 41.38], [-5.46, 6.93, 41.84], [-1.31, 1.96, 40.3], [0.43, 3.06, 39.9], [-4.85, 7.1, 38.38], [1.31, 3.63, 38.05], [3.34, 4.56, 36.82], [-0.4, 4.5, 36.82], [1.31, 3.63, 35.6], [-4.98, 7.22, 35.22], [0.38, 3.08, 33.75], [-1.34, 1.96, 33.3], [1.09, 1.65, 32.24], [-5.5, 7.02, 31.73], [-0.84, 0.51, 30.99], [-0.18, 2.72, 30.68], [-1.59, 5.39, 43.02], [-2.19, 3.26, 42.43], [-0.28, 4.45, 41.38], [1.59, 5.51, 41.84], [-2.72, 4.8, 40.3], [-0.98, 5.9, 39.9], [-2.03, 1.43, 38.38], [-4.33, 2.21, 38.05], [-2.29, 3.14, 36.82], [-6.03, 3.08, 36.82], [-4.33, 2.21, 35.6], [-2.16, 1.53, 35.22], [-1.03, 5.93, 33.76], [-2.81, 4.92, 33.34], [-0.3, 4.5, 32.27], [1.56, 5.57, 31.75], [-2.22, 3.36, 31.21], [-1.56, 5.54, 30.7], [-7.23, 3.97, 43.02], [-3.6, 6.1, 42.43], [-5.92, 3.03, 41.38], [-4.05, 4.09, 41.84], [-4.13, 7.64, 40.3], [-6.62, 4.48, 39.9], [-3.44, 4.26, 38.38], [-5.74, 5.05, 38.05], [-3.7, 5.98, 36.82], [1.01, 1.66, 36.82], [-5.74, 5.05, 35.6], [-3.57, 4.37, 35.24], [-6.68, 4.52, 33.76], [-4.25, 7.81, 33.3], [-5.93, 3.09, 32.28], [-4.09, 4.18, 31.79], [-3.63, 6.21, 31.18], [-7.17, 4.13, 30.69]], "largest_force_eV_per_A": 0.021}, "notes_on_the_results": {"warnings": ["The Fermi level has reached r²SCAN's own valence band, whose carriers hold it back, so the barriers are less sure. The edges are read just behind the relaxed atoms.", "A negative barrier's size isn't reliable, since the edges were corrected after the charge had settled, and the k-mesh misses the band's extremum. It means that there is little or no barrier, and that the other is about the gap."]}, "run_times": ["structure search with the learned potential PET-MAD and D3 (102 atoms): 208 s on 16 vCPUs (AMD EPYC).", "r²SCAN+rVV10 potentials and edges of a bulk crystal in our DFT code (4 atoms): 6 s on 16 vCPUs (AMD EPYC).", "HSE06 band edges of a bulk crystal in our DFT code (4 atoms): 9 s on 16 vCPUs (AMD EPYC).", "r²SCAN+rVV10 relaxation of a slab in our DFT code, 7 runs (48 to 102 atoms): 61 to 372 s each on 16 vCPUs (AMD EPYC, Intel Xeon).", "r²SCAN+rVV10 single point of a slab in our DFT code, 7 runs (48 to 102 atoms): 40 to 377 s each on 16 vCPUs (AMD EPYC)."]}